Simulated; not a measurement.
{"series": "Local modes of Ag_Zn–H_i(0) across hosts", "what_changes": "the host", "about": "These values are gathered from the members' own records, and the series may have further members that aren't given here. A pair of members is compared in the methods that have both. The methods disagree on it if two put it in opposite orders, each by more than any stated margin, and it's otherwise too close to tell if one is within that margin. Signs are counted likewise. A percentage is null where the mean size is within the margin. Agreement between methods doesn't show that they're right.", "quantities": [{"quantity": "the harmonic wavenumber of the highest local vibrational mode of the defect's light atoms and their neighbours, in cm⁻¹", "methods_and_checks": ["Plane-wave PAW DFT in VASP, by finite displacements, in cells of 64 to 224 sites. Each method relaxes the defect itself, on one fixed lattice. A mode counts as local only outside the host's phonon bands, so a defect with none may still vibrate faster than one whose mode lies in a gap between them. Another method's value is for the mode that is highest in r²SCAN, though it may not be that method's own highest. It's r²SCAN's value times their ratio, which may be from a smaller cell or fewer k-points. A small v is a vacancy. For modes of H, r²SCAN passed a check against 43 measured lines, mostly stretches, in Si, Ge, III–V and II–VI compounds and oxides. Taking the anharmonic fundamental where one is given, it was 3.3% off on average and 12% at worst, and its changes between defects in one host were 15% off, with the right sign in all 61 that were over 3%. Ten of those stretches have only a harmonic value, which was 5% too high on average. With the same anharmonic shifts, HSE06 was about 4% off (mostly too high), PBEsol 6% (mostly too low) and RPBE 3%."], "members": [{"member": "wurtzite ZnO", "note": "In r²SCAN it lies 478% above the host's phonon bands. The light atom with the largest share is H (94%), which is nearest to O at 0.98 Å and Ag at 1.96 Å.", "r²SCAN": 3376.0, "HSE06": 3567.0, "PBEsol": 3200.0, "RPBE": 3316.0}, {"member": "zinc-blende ZnS", "note": "In r²SCAN it lies 565% above the host's phonon bands. The light atom with the largest share is H (97%), which is nearest to S at 1.37 Å and Ag at 2.00 Å.", "r²SCAN": 2336.0, "HSE06": 2499.0, "PBEsol": 2189.0, "RPBE": 2296.0}], "agreement": {"margin": 10.0, "all methods": {"on_each_member's_sign": {"agree": 2, "disagree": 0}, "on_each_pair's_order": {"agree": 1, "disagree": 0}}, "HSE06 against r²SCAN": {"on_each_member's_sign": {"agree": 2, "disagree": 0}, "on_each_pair's_order": {"agree": 1, "disagree": 0}, "mean_difference": 177.0, "mean_absolute_difference_as_percent_of_the_mean_size": 6.2, "mean_absolute_difference_in_changes_between_members_as_percent_of_their_mean_size": 2.7}, "PBEsol against r²SCAN": {"on_each_member's_sign": {"agree": 2, "disagree": 0}, "on_each_pair's_order": {"agree": 1, "disagree": 0}, "mean_difference": -162.0, "mean_absolute_difference_as_percent_of_the_mean_size": 5.7, "mean_absolute_difference_in_changes_between_members_as_percent_of_their_mean_size": 2.8}, "RPBE against r²SCAN": {"on_each_member's_sign": {"agree": 2, "disagree": 0}, "on_each_pair's_order": {"agree": 1, "disagree": 0}, "mean_difference": -50.0, "mean_absolute_difference_as_percent_of_the_mean_size": 1.8, "mean_absolute_difference_in_changes_between_members_as_percent_of_their_mean_size": 1.9}}}]}